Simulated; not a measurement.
{"material": "Cmcm Sr₃Sn₂O₇(100) on Pbam PbZrO₃(001)", "family": "junctions of semiconductors and insulators", "design": {"substrate": "PbZrO3", "film": "Sr3Sn2O7", "fit": 1}, "method": "One abrupt interface between two stoichiometric slabs in vacuum, at 0 K, with the film strained to the substrate. Indices are on the axes of each space group's standard setting. Each crystal was relaxed beforehand in r²SCAN+rVV10 in VASP. The learned potential PET-MAD ranked its faces and endings, and with D3 chose the arrangement, and but for magnetic metals and some other magnets set the film's thinning and inner displacements and each slab's far face, which DFT holds as they are. r²SCAN+rVV10 in our DFT code (PAW, 480 eV, dipole correction) relaxed up to 6 Å on each side of the interface, and the same atoms of each slab alone, for up to three pairs of endings. The values are those of the pair with the highest work of separation less the cost of its two cuts, which is the potential's less what the bare slabs gain in DFT. Band edges are those of the unstrained bulk crystals in HSE06, plus any spin–orbit shift from r²SCAN in VASP, lined up by the atoms' potentials in each slab's middle, and followed to the interface along any field there.", "check_against_measurements": {"summary": "The valence offsets were compared with published measurements on 103 pairs, whatever face was measured, and the conduction offsets on 40, many of them derived from measured gaps. They were 0.91 and 0.93 eV off (root mean square). Half of the valence offsets were within 0.38 eV, but 19 missed by over 1 eV, and the worst by 3.9 eV. Sorted afterwards, those with a face that is said to be made neutral by a partly filled plane, or with a warning of a field, did no better than predicting no change, and those with a gap of over 6 eV were about 1.2 eV off. The work and the dipole are unchecked. About a fifth of the library was added after this comparison: most of its magnets, ordered alloys and semimetals, every crystal of over 24 atoms, and those with Pr, Nd or a noble gas.", "properties": {"valence offset": {"bar": "missed, with a mean error in a change of 0.92 eV, against a bar of 0.35 and 1.76 for predicting no change", "least_change_taken_as_resolved": "0.95 eV"}, "conduction offset": {"bar": "missed, with a mean error in a change of 0.70 eV, against a bar of 0.35 and 1.42 for predicting no change", "least_change_taken_as_resolved": "0.95 eV"}}}, "known_limit": "Our DFT code often warns that a k-mesh, which is shifted off Γ, lacks the crystal's symmetry. For 107 bulk crystals with that warning, the HSE06 gaps were within 0.1 eV of VASP's. Its effect on the slabs is untested.", "warnings": ["Only those faces of PbZrO₃ that have small cells were tried, so it may have one of lower energy.", "Nothing tests how far the two crystals would react in time, or whether this interface could be grown. Other faces, endings or oxygen contents can give very different values."], "substrate": {"formula": "PbZrO3", "space_group": "Pbam", "lattice_lengths_A": [5.88, 11.804, 8.193], "face": "(001)", "cells_in_the_ending": 1, "outer_planes_before_relaxing": "O₄, Zr₄O₄ at 0.5 Å, Pb₄O₄ at 2.4 Å", "on_the_relaxed_bare_face": "each element's outermost atom lies at a depth of 0.0 Å for O, 0.4 Å for Zr and 2.2 Å for Pb", "hse06_gap_eV": 3.53, "r2scan_rvv10_gap_without_spin_orbit_coupling_eV": 3.12, "spin_orbit_coupling_included": true, "bare_ionisation_energy_eV": 5.81, "bare_electron_affinity_eV": 2.28}, "film": {"formula": "Sr3Sn2O7", "space_group": "Cmcm", "lattice_lengths_A": [20.533, 5.791, 5.709], "face": "(100)", "cells_in_the_ending": 1, "outer_planes_before_relaxing": "Sr₂O₂, Sn₂O₂ at 1.9 Å, O₂ at 2.3 Å", "on_the_relaxed_bare_face": "each element's outermost atom lies at a depth of 0.0 Å for O, 0.2 Å for Sr and 2.0 Å for Sn", "note": "The lattice lengths are the unstrained crystal's, and the bare levels the strained film's.", "hse06_gap_eV": 4.13, "r2scan_rvv10_gap_without_spin_orbit_coupling_eV": 3.16, "spin_orbit_coupling_included": true, "bare_ionisation_energy_eV": 5.51, "bare_electron_affinity_eV": 1.38}, "fit": "2 cells of Sr₃Sn₂O₇(100) on 1 of PbZrO₃(001), with [001] along [100], in 69.4 Å² and 216 atoms; the film is strained by +3.0% and +1.9% in the plane and −1.5% along its normal", "values": {"valence_offset_eV": -0.82, "conduction_offset_eV": -0.22, "work_of_separation_J_per_m2": 2.76, "shortest_distance_across_A": 2.07, "interface_dipole_eV": -1.12, "alignment": "staggered (type II), with the lower conduction edge in Sr₃Sn₂O₇ and the higher valence edge in PbZrO₃"}, "standard_errors": {"work_of_separation_J_per_m2": 0.02, "valence_offset_eV": 0.02, "conduction_offset_eV": 0.02, "interface_dipole_eV": 0.05}, "definitions": {"valence_offset_eV": "The film's valence edge less the substrate's.", "conduction_offset_eV": "The film's conduction edge less the substrate's.", "work_of_separation_J_per_m2": "The energy to part the interface into two relaxed slabs, with the film still strained.", "shortest_distance_across_A": "The shortest distance between an atom of the substrate and one of the film.", "interface_dipole_eV": "How far joining raises the film's levels against the substrate's, from where a common vacuum level puts them.", "standard_errors": "Rough allowances for tied endings, a field in a slab, charge in r²SCAN's bands or a semimetal's gap on the k-mesh. They aren't statistical, and leave out the method's own error."}, "search": ["the learned potential PET-MAD, with D3's dispersion, relaxed 30 placings of 3 pairs of endings, and has a work of separation of 2.83 J/m² for this one", "PbZrO₃ ends, before relaxing and in one cell of its face, in O₄, Zr₄O₄ at 0.5 Å, Pb₄O₄ at 2.4 Å", "Sr₃Sn₂O₇ ends, before relaxing and in one cell of its face, in Sr₂O₂, Sn₂O₂ at 1.9 Å, O₂ at 2.3 Å"], "other_endings": ["in the same DFT with PbZrO₃ ending in Zr₄O₄, O₄ at 0.5 Å, Pb₄O₄ at 2.3 Å, which ranks 0.04 J/m² behind: valence offset −0.78 eV, conduction offset −0.19 eV, dipole −1.03 eV and work of separation 2.73 J/m², with a bare ionisation energy of 5.76 eV for PbZrO₃ and O–Zr nearest across (its joined cell's furthest atom, of O, moved 0.38 Å)", "in the same DFT with PbZrO₃ ending in Pb₄O₄, Zr₄O₄ at 1.9 Å, O₄ at 2.3 Å, which ranks 1.45 J/m² behind: valence offset −1.25 eV, conduction offset −0.65 eV, dipole −1.11 eV and work of separation 1.32 J/m², with a bare ionisation energy of 5.37 eV for PbZrO₃ and O–Pb nearest across (its joined cell's furthest atom, of Pb, moved 0.24 Å)", "another pair of endings ties with the first, in this ranking or in the potential's alone, so its values could have come first"], "bonding": "shortest distance across 2.07 Å (O–Zr, the film's atom first); contacts within 1.17 times their covalent radii and 0.7 Å of both atoms' shortest: O–Zr 5.8 per nm² at 2.07 Å, Sr–O 14.4 per nm² at 2.61–2.84 Å", "structure": {"cell_A": [[5.88, 0.0, 0.0], [0.0, 11.804, 0.0], [0.0, 0.0, 56.0]], "symbols": "Pb Pb Pb Pb O O O O O O O O Zr Zr Zr Zr O O O O Pb Pb Pb Pb O O O O O O O O Zr Zr Zr Zr O O O O Pb Pb Pb Pb O O O O O O O O Zr Zr Zr Zr O O O O Pb Pb Pb Pb O O O O O O O O Zr Zr Zr Zr O O O O Pb Pb Pb Pb O O O O O O O O Zr Zr Zr Zr O O O O Pb Pb Pb Pb O O O O O O O O Zr Zr Zr Zr O O O O O O Sr Sr O O Sn Sn O O Sr Sr O O O O Sn Sn O O Sr Sr O O O O Sr Sr O O Sn Sn O O Sr Sr O O O O Sn Sn O O Sr Sr O O O O Sr Sr O O Sn Sn O O Sr Sr O O O O Sn Sn O O Sr Sr O O O O Sr Sr O O Sn Sn O O Sr Sr O O O O Sn Sn O O Sr Sr O O", "substrate_atoms": 120, "positions_from_the_learned_potential_A": [[0.82, 1.59, 6.56], [4.79, 10.03, 6.9], [3.76, 4.32, 6.56], [1.85, 7.67, 6.9], [1.24, 9.85, 6.86], [4.61, 2.26, 7.03], [4.18, 7.85, 6.86], [1.67, 3.64, 7.02], [0.28, 0.32, 8.45], [3.23, 5.58, 8.46], [0.26, 6.09, 8.69], [3.19, 11.62, 8.69], [4.49, 7.27, 8.83], [1.43, 4.41, 8.96], [4.36, 1.49, 8.96], [1.54, 10.44, 8.83], [5.47, 9.19, 8.97], [0.03, 3.01, 9.47], [2.97, 2.89, 9.47], [2.53, 8.52, 8.97], [1.24, 1.54, 10.95], [4.63, 10.25, 10.96], [4.18, 4.36, 10.95], [1.69, 7.46, 10.96], [1.18, 10.56, 10.89], [4.71, 1.02, 10.97], [4.12, 7.15, 10.89], [1.77, 4.88, 10.97], [0.18, 2.82, 12.73], [5.7, 8.99, 12.73], [2.76, 8.72, 12.73], [3.12, 3.09, 12.73], [1.42, 4.43, 13.0], [4.46, 7.37, 13.0], [1.52, 10.34, 13.0], [4.36, 1.47, 13.0], [0.0, 5.9, 13.18], [2.94, 0.0, 13.18], [0.0, 0.0, 13.39], [2.94, 5.9, 13.39], [1.19, 1.45, 15.04], [4.69, 10.35, 15.04], [4.13, 4.45, 15.04], [1.75, 7.35, 15.04], [1.32, 9.95, 15.04], [4.56, 1.86, 15.04], [4.26, 7.76, 15.04], [1.62, 4.04, 15.04], [0.0, 0.0, 16.7], [2.94, 5.9, 16.7], [0.0, 5.9, 16.91], [2.94, 0.0, 16.91], [4.46, 7.37, 17.09], [1.42, 4.43, 17.09], [4.36, 1.47, 17.09], [1.52, 10.34, 17.09], [5.7, 8.99, 17.35], [0.18, 2.82, 17.35], [3.12, 3.09, 17.35], [2.76, 8.72, 17.35], [1.23, 1.52, 19.14], [4.65, 10.28, 19.14], [4.17, 4.38, 19.14], [1.71, 7.42, 19.14], [1.18, 10.69, 19.14], [4.7, 1.11, 19.14], [4.12, 7.01, 19.14], [1.76, 4.79, 19.14], [0.18, 2.82, 20.93], [5.7, 8.99, 20.93], [2.76, 8.72, 20.93], [3.12, 3.09, 20.93], [1.42, 4.43, 21.19], [4.46, 7.37, 21.19], [1.52, 10.34, 21.19], [4.36, 1.47, 21.19], [0.0, 5.9, 21.37], [2.94, 0.0, 21.37], [0.0, 0.0, 21.58], [2.94, 5.9, 21.58], [1.19, 1.45, 23.24], [4.69, 10.35, 23.24], [4.13, 4.45, 23.24], [1.75, 7.35, 23.24], [1.32, 9.95, 23.24], [4.56, 1.86, 23.24], [4.26, 7.76, 23.24], [1.62, 4.04, 23.24], [0.0, 0.0, 24.9], [2.94, 5.9, 24.9], [5.88, 5.9, 25.07], [2.94, 0.0, 25.07], [4.46, 7.36, 25.29], [1.42, 4.44, 25.29], [4.36, 1.46, 25.29], [1.52, 10.35, 25.29], [5.71, 8.98, 25.57], [0.19, 2.81, 25.54], [3.13, 3.09, 25.54], [2.77, 8.73, 25.57], [1.21, 1.56, 27.35], [4.66, 10.23, 27.37], [4.15, 4.35, 27.35], [1.72, 7.49, 27.37], [1.2, 10.71, 27.33], [4.69, 1.13, 27.33], [4.14, 7.0, 27.33], [1.75, 4.77, 27.33], [0.22, 2.78, 29.15], [5.8, 8.88, 29.08], [2.85, 8.82, 29.09], [3.15, 3.12, 29.15], [1.45, 4.45, 29.41], [4.39, 7.34, 29.41], [1.45, 10.36, 29.41], [4.39, 1.45, 29.41], [5.81, 5.84, 29.68], [2.88, 0.06, 29.68], [5.8, 11.73, 29.77], [2.87, 5.97, 29.78], [1.51, 1.11, 49.44], [4.45, 10.69, 49.44], [1.5, 10.47, 49.18], [4.44, 1.34, 49.18], [2.97, 2.96, 47.72], [0.02, 2.94, 47.71], [1.51, 1.49, 47.47], [4.45, 10.31, 47.47], [2.98, 0.01, 47.16], [0.05, 11.79, 47.16], [4.45, 1.46, 45.47], [1.51, 10.35, 45.46], [4.44, 9.9, 45.48], [1.51, 1.9, 45.48], [2.98, 0.0, 43.78], [0.04, 0.0, 43.78], [4.45, 10.33, 43.49], [1.51, 1.48, 43.49], [2.98, 2.95, 43.25], [0.04, 2.95, 43.25], [4.45, 1.4, 41.73], [1.51, 10.41, 41.73], [4.45, 10.66, 41.49], [1.51, 1.14, 41.49], [1.5, 10.0, 39.36], [4.45, 1.81, 39.36], [1.51, 1.56, 39.12], [4.45, 10.25, 39.12], [2.98, 0.0, 37.61], [0.04, 0.0, 37.6], [1.51, 10.34, 37.37], [4.45, 1.47, 37.37], [2.98, 2.95, 37.07], [0.04, 2.95, 37.07], [4.53, 10.31, 35.38], [1.58, 1.49, 35.38], [4.36, 1.04, 35.37], [1.45, 10.76, 35.37], [3.11, 9.0, 33.67], [0.17, 8.71, 33.68], [4.42, 1.48, 33.4], [1.49, 10.32, 33.4], [2.83, 0.13, 33.07], [5.77, 11.67, 33.1], [4.34, 10.36, 31.46], [1.32, 1.45, 31.45], [4.5, 1.9, 31.41], [1.53, 9.9, 31.4], [1.51, 7.01, 49.44], [4.45, 4.79, 49.44], [1.5, 4.57, 49.18], [4.44, 7.24, 49.18], [2.97, 8.86, 47.72], [0.02, 8.84, 47.71], [1.51, 7.39, 47.47], [4.45, 4.41, 47.47], [2.98, 5.91, 47.16], [0.05, 5.89, 47.16], [4.45, 7.36, 45.47], [1.51, 4.44, 45.46], [4.44, 4.0, 45.48], [1.51, 7.8, 45.48], [2.98, 5.9, 43.78], [0.04, 5.9, 43.78], [4.45, 4.42, 43.49], [1.51, 7.38, 43.49], [2.98, 8.85, 43.25], [0.04, 8.85, 43.25], [4.45, 7.3, 41.73], [1.51, 4.51, 41.73], [4.45, 4.76, 41.49], [1.51, 7.05, 41.49], [1.5, 4.1, 39.36], [4.45, 7.71, 39.36], [1.51, 7.46, 39.12], [4.45, 4.35, 39.12], [2.98, 5.9, 37.61], [0.04, 5.9, 37.6], [1.51, 4.43, 37.37], [4.45, 7.37, 37.37], [2.98, 8.86, 37.07], [0.04, 8.85, 37.07], [4.52, 4.42, 35.38], [1.58, 7.39, 35.38], [4.37, 6.95, 35.37], [1.44, 4.86, 35.37], [3.1, 3.1, 33.67], [0.16, 2.8, 33.68], [4.43, 7.39, 33.4], [1.48, 4.42, 33.4], [2.83, 6.04, 33.09], [5.77, 5.77, 33.08], [4.27, 4.45, 31.44], [1.39, 7.35, 31.46], [4.49, 7.8, 31.4], [1.54, 4.01, 31.41]], "relaxed_positions_A": [[0.82, 1.59, 6.56], [4.79, 10.03, 6.9], [3.76, 4.32, 6.56], [1.85, 7.67, 6.9], [1.24, 9.85, 6.86], [4.61, 2.26, 7.03], [4.18, 7.85, 6.86], [1.67, 3.64, 7.02], [0.28, 0.32, 8.45], [3.23, 5.58, 8.46], [0.26, 6.09, 8.69], [3.19, 11.62, 8.69], [4.49, 7.27, 8.83], [1.43, 4.41, 8.96], [4.36, 1.49, 8.96], [1.54, 10.44, 8.83], [5.47, 9.19, 8.97], [0.03, 3.01, 9.47], [2.97, 2.89, 9.47], [2.53, 8.52, 8.97], [1.24, 1.54, 10.95], [4.63, 10.25, 10.96], [4.18, 4.36, 10.95], [1.69, 7.46, 10.96], [1.18, 10.56, 10.89], [4.71, 1.02, 10.97], [4.12, 7.15, 10.89], [1.77, 4.88, 10.97], [0.18, 2.82, 12.73], [5.7, 8.99, 12.73], [2.76, 8.72, 12.73], [3.12, 3.09, 12.73], [1.42, 4.43, 13.0], [4.46, 7.37, 13.0], [1.52, 10.34, 13.0], [4.36, 1.47, 13.0], [0.0, 5.9, 13.18], [2.94, 0.0, 13.18], [0.0, 0.0, 13.39], [2.94, 5.9, 13.39], [1.19, 1.45, 15.04], [4.69, 10.35, 15.04], [4.13, 4.45, 15.04], [1.75, 7.35, 15.04], [1.32, 9.95, 15.04], [4.56, 1.86, 15.04], [4.26, 7.76, 15.04], [1.62, 4.04, 15.04], [0.0, 0.0, 16.7], [2.94, 5.9, 16.7], [0.0, 5.9, 16.91], [2.94, 0.0, 16.91], [4.46, 7.37, 17.09], [1.42, 4.43, 17.09], [4.36, 1.47, 17.09], [1.52, 10.34, 17.09], [5.7, 8.99, 17.35], [0.18, 2.82, 17.35], [3.12, 3.09, 17.35], [2.76, 8.72, 17.35], [1.23, 1.52, 19.14], [4.65, 10.28, 19.14], [4.17, 4.38, 19.14], [1.71, 7.42, 19.14], [1.18, 10.69, 19.14], [4.7, 1.11, 19.14], [4.12, 7.01, 19.14], [1.76, 4.79, 19.14], [0.18, 2.82, 20.93], [5.7, 8.99, 20.93], [2.76, 8.72, 20.93], [3.12, 3.09, 20.93], [1.42, 4.43, 21.19], [4.46, 7.37, 21.19], [1.52, 10.34, 21.19], [4.36, 1.47, 21.19], [0.0, 5.9, 21.37], [2.94, 0.0, 21.37], [0.0, 0.0, 21.58], [2.94, 5.9, 21.58], [1.19, 1.45, 23.24], [4.69, 10.35, 23.24], [4.13, 4.45, 23.24], [1.75, 7.35, 23.24], [1.32, 9.95, 23.24], [4.56, 1.86, 23.24], [4.26, 7.76, 23.24], [1.62, 4.04, 23.24], [0.0, 0.0, 24.9], [2.94, 5.9, 24.9], [5.88, 5.91, 25.09], [2.94, -0.0, 25.09], [4.46, 7.36, 25.28], [1.42, 4.44, 25.28], [4.36, 1.46, 25.28], [1.52, 10.34, 25.28], [5.7, 8.98, 25.57], [0.19, 2.81, 25.54], [3.13, 3.09, 25.54], [2.76, 8.72, 25.57], [1.22, 1.55, 27.33], [4.66, 10.24, 27.35], [4.16, 4.36, 27.33], [1.72, 7.47, 27.35], [1.19, 10.71, 27.33], [4.7, 1.13, 27.33], [4.13, 7.0, 27.33], [1.76, 4.78, 27.33], [0.22, 2.78, 29.16], [5.78, 8.9, 29.11], [2.83, 8.8, 29.11], [3.16, 3.12, 29.16], [1.45, 4.45, 29.39], [4.39, 7.34, 29.39], [1.45, 10.36, 29.39], [4.39, 1.45, 29.39], [5.82, 5.84, 29.68], [2.88, 0.06, 29.69], [5.81, 11.74, 29.78], [2.87, 5.96, 29.78], [1.51, 1.11, 49.42], [4.45, 10.69, 49.42], [1.5, 10.47, 49.16], [4.44, 1.33, 49.16], [2.97, 2.96, 47.7], [0.02, 2.94, 47.69], [1.51, 1.49, 47.46], [4.45, 10.31, 47.46], [2.98, 0.01, 47.15], [0.05, 11.79, 47.14], [4.45, 1.46, 45.45], [1.52, 10.35, 45.45], [4.44, 9.9, 45.46], [1.51, 1.9, 45.46], [2.98, 0.0, 43.76], [0.04, 0.0, 43.77], [4.45, 10.32, 43.47], [1.51, 1.48, 43.47], [2.98, 2.95, 43.23], [0.04, 2.95, 43.23], [4.45, 1.39, 41.71], [1.51, 10.41, 41.71], [4.45, 10.66, 41.47], [1.51, 1.14, 41.47], [1.5, 10.0, 39.35], [4.45, 1.81, 39.35], [1.51, 1.56, 39.11], [4.45, 10.25, 39.11], [2.98, 0.0, 37.59], [0.04, -0.0, 37.58], [1.51, 10.33, 37.35], [4.45, 1.47, 37.35], [2.98, 2.95, 37.06], [0.04, 2.95, 37.05], [4.53, 10.32, 35.34], [1.58, 1.49, 35.35], [4.36, 1.05, 35.36], [1.45, 10.76, 35.36], [3.09, 8.99, 33.67], [0.15, 8.72, 33.68], [4.42, 1.48, 33.39], [1.49, 10.32, 33.39], [2.83, 0.13, 33.07], [5.77, 11.67, 33.1], [4.34, 10.35, 31.42], [1.33, 1.46, 31.42], [4.5, 1.9, 31.41], [1.53, 9.9, 31.41], [1.51, 7.01, 49.42], [4.45, 4.79, 49.42], [1.5, 4.57, 49.16], [4.44, 7.24, 49.16], [2.97, 8.86, 47.7], [0.02, 8.84, 47.69], [1.51, 7.39, 47.46], [4.45, 4.41, 47.46], [2.98, 5.91, 47.15], [0.05, 5.89, 47.14], [4.45, 7.36, 45.45], [1.52, 4.44, 45.45], [4.44, 4.0, 45.46], [1.51, 7.8, 45.46], [2.98, 5.9, 43.76], [0.04, 5.9, 43.77], [4.45, 4.42, 43.47], [1.51, 7.38, 43.47], [2.98, 8.85, 43.23], [0.04, 8.85, 43.23], [4.45, 7.3, 41.71], [1.51, 4.51, 41.71], [4.45, 4.76, 41.47], [1.51, 7.05, 41.47], [1.5, 4.1, 39.35], [4.45, 7.71, 39.35], [1.51, 7.46, 39.11], [4.45, 4.35, 39.11], [2.98, 5.9, 37.59], [0.04, 5.9, 37.58], [1.51, 4.43, 37.35], [4.45, 7.37, 37.35], [2.98, 8.85, 37.06], [0.04, 8.85, 37.05], [4.52, 4.42, 35.35], [1.58, 7.39, 35.34], [4.37, 6.95, 35.36], [1.44, 4.86, 35.36], [3.09, 3.09, 33.68], [0.15, 2.82, 33.68], [4.43, 7.38, 33.39], [1.48, 4.42, 33.39], [2.82, 6.04, 33.09], [5.77, 5.77, 33.08], [4.28, 4.45, 31.42], [1.39, 7.36, 31.42], [4.48, 7.8, 31.41], [1.55, 4.0, 31.41]], "largest_force_eV_per_A": 0.011}, "run_times": ["structure search with the learned potential PET-MAD and D3 (216 atoms): 620 s on 16 vCPUs (AMD EPYC).", "r²SCAN+rVV10 potentials and edges of a bulk crystal in our DFT code, 2 runs (24 to 40 atoms): 11 to 16 s each on 16 vCPUs (AMD EPYC, Intel Xeon).", "HSE06 band edges of a bulk crystal in our DFT code, 2 runs (24 to 40 atoms): 8 to 50 s each on 60 vCPUs (AMD EPYC).", "r²SCAN+rVV10 relaxation of a slab in our DFT code, 7 runs (96 to 216 atoms): 62 to 1,368 s each on 16 vCPUs (AMD EPYC).", "r²SCAN+rVV10 single point of a slab in our DFT code, 7 runs (96 to 216 atoms): 56 to 247 s each on 16 vCPUs (AMD EPYC)."]}